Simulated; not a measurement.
{"series": "Paramagnetic pairs with an interstitial Co in silicon, at the charge +1", "what_changes": "its partner (a small v is a vacancy)", "about": "These values are gathered from the members' own records, and the series may have further members that aren't given here. A pair of members is compared in the methods that have both. The methods disagree on it if two put it in opposite orders, each by more than any stated margin, and it's otherwise too close to tell if one is within that margin. Signs are counted likewise. A percentage is null where the mean size is within the margin. Agreement between methods doesn't show that they're right.", "quantities": [{"quantity": "the principal hyperfine coupling of ²⁹Si, for the shell and along the axis where it's largest in HSE06, in MHz", "methods_and_checks": ["These are calculated by DFT in VASP, in HSE06, a dielectric-dependent PBE0, r²SCAN and PBEsol, all at HSE06's static structure, with no spin–orbit coupling. Even in the hybrids, a small isotropic part can be off by tens of per cent or more for that reason, as each record's tests on radicals show. Each cell has one k-point. For the same spin density a coupling goes as 1/S. Against measured couplings, HSE06's median error in size was 7% for nuclei other than transition-metal guests' own, which passed our check, and 39% for those, which missed it: d³ and d⁵ ions were too small, and the d⁷ and d⁸ ions of Co, Ni and Cu too large."], "members": [{"member": "Ge_Si, S = 1", "note": "In PBEsol this coupling differs between the one k-point and a mesh by 12% of the larger.", "HSE06": -9.21, "DD-PBE0": -10.7, "r²SCAN": -9.91, "PBEsol": -10.7}, {"member": "Sn_Si, S = 1", "note": "In PBEsol this coupling differs between the one k-point and a mesh by 12% of the larger.", "HSE06": -9.28, "DD-PBE0": -10.7, "r²SCAN": -9.9, "PBEsol": -10.8}], "agreement": {"margin": 1.0, "all methods": {"on_each_member's_sign": {"agree": 2, "disagree": 0}, "on_each_pair's_order": {"agree": 0, "disagree": 0, "too_close_to_tell": 1}}, "DD-PBE0 against HSE06": {"on_each_member's_sign": {"agree": 2, "disagree": 0}, "on_each_pair's_order": {"agree": 0, "disagree": 0, "too_close_to_tell": 1}, "mean_difference": -1.45, "mean_absolute_difference_as_percent_of_the_mean_size": 15.7, "mean_absolute_difference_in_changes_between_members_as_percent_of_their_mean_size": null}, "r²SCAN against HSE06": {"on_each_member's_sign": {"agree": 2, "disagree": 0}, "on_each_pair's_order": {"agree": 0, "disagree": 0, "too_close_to_tell": 1}, "mean_difference": -0.66, "mean_absolute_difference_as_percent_of_the_mean_size": 7.1, "mean_absolute_difference_in_changes_between_members_as_percent_of_their_mean_size": null}, "PBEsol against HSE06": {"on_each_member's_sign": {"agree": 2, "disagree": 0}, "on_each_pair's_order": {"agree": 0, "disagree": 0, "too_close_to_tell": 1}, "mean_difference": -1.5, "mean_absolute_difference_as_percent_of_the_mean_size": 16.3, "mean_absolute_difference_in_changes_between_members_as_percent_of_their_mean_size": null}}}]}